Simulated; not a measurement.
{"material": "amorphous Si₈₂Sc₁₈ oxide", "family": "silicate, aluminate and oxynitride glasses", "design": {"Al": 0, "Mg": 0, "Sr": 0, "La": 0, "Y": 0, "Sc": 18, "Ta": 0, "Ti": 0, "nitrogen": 0}, "nominal_atomic_percent": {"Si": 28.18, "Sc": 6.19, "O": 65.64}, "method": "One small cell of this glass, which a learned potential quenched from the melt. r²SCAN in the DFT code relaxed the atoms without spin, in a cell whose volume the potential had set, and HSE06 was run on the result. A gap lies between a cell's highest filled and lowest empty levels at Γ, so tail and defect states count. The formation energy is from the elements' crystals and O₂ and N₂ molecules, with no correction. The quench is many orders of magnitude faster than any real melt's, and the glass has no hydrogen or pores, so a deposited film may be denser or lighter. This composition may crystallise or unmix when it is really melted.", "check_against_measurements": "None of these values has been checked against measurements.", "atoms_in_the_cell": {"O": 52, "Sc": 4, "Si": 23}, "shows_crystalline_order": false, "formation_energy_ev_per_atom": -3.002, "r2scan_gap_ev": 4.375, "hse06_gap_ev": 5.76, "relaxation": {"converged": true, "steps": 7, "energy_change_ev": -0.099, "largest_force_left_ev_per_angstrom": 0.059}, "structure_from_the_learned_potential": {"cubic_cell_side_angstrom": 10.559, "positions_angstrom": {"O": [[8.71, 8.285, 1.353], [5.309, 6.234, 7.39], [0.519, 8.006, 6.791], [4.563, 10.151, 4.136], [3.127, 3.428, 3.138], [2.941, 3.502, 0.558], [1.921, 3.56, 5.569], [4.044, 7.059, 0.773], [0.484, 1.781, 7.018], [1.959, 5.853, 10.238], [1.966, 1.293, 4.09], [7.288, 2.094, 8.837], [10.167, 0.892, 2.88], [7.529, 7.18, 3.295], [2.584, 9.538, 5.897], [2.089, 8.543, 10.46], [6.244, 1.688, 6.369], [8.275, 3.512, 0.133], [9.263, 2.192, 4.959], [5.009, 5.175, 9.773], [3.754, 1.416, 7.643], [1.582, 9.829, 8.254], [4.969, 3.72, 7.459], [10.545, 10.473, 5.236], [4.917, 4.776, 1.776], [0.301, 4.042, 0.536], [1.683, 3.587, 8.823], [4.925, 8.39, 6.069], [1.273, 9.429, 3.158], [6.407, 10.323, 7.97], [7.26, 9.683, 4.504], [1.71, 7.063, 2.007], [7.18, 4.696, 8.505], [0.572, 7.148, 4.305], [5.064, 2.168, 1.724], [8.647, 0.665, 6.976], [10.212, 9.349, 10.036], [10.306, 5.542, 6.277], [8.384, 0.323, 0.661], [7.484, 1.536, 3.003], [1.574, 0.699, 10.233], [4.222, 2.315, 5.171], [5.134, 8.363, 8.854], [8.856, 7.682, 5.504], [3.177, 7.842, 4.06], [8.986, 5.69, 1.518], [7.651, 8.84, 9.654], [9.302, 3.358, 2.558], [9.501, 3.537, 8.235], [2.979, 7.594, 7.628], [5.735, 10.463, 10.539], [6.614, 6.597, 0.892]], "Sc": [[0.54, 3.929, 7.049], [1.959, 1.499, 8.46], [6.051, 0.788, 4.29], [6.724, 1.386, 0.826]], "Si": [[6.186, 9.496, 9.352], [0.767, 0.244, 3.826], [5.604, 4.95, 8.293], [2.444, 7.129, 0.563], [4.7, 2.316, 6.744], [7.959, 6.916, 1.712], [1.728, 4.237, 10.326], [1.198, 9.747, 9.891], [2.719, 2.689, 4.509], [3.854, 9.01, 4.988], [1.686, 7.869, 3.393], [7.221, 1.054, 7.566], [10.362, 7.023, 5.729], [8.155, 3.516, 9.025], [5.166, 5.913, 0.661], [9.03, 1.969, 3.331], [4.608, 7.669, 7.498], [9.902, 1.148, 6.079], [9.401, 4.162, 1.177], [7.844, 8.246, 4.434], [4.023, 3.398, 1.788], [1.909, 8.711, 7.119], [8.747, 9.415, 0.163]]}}, "structure_relaxed_by_dft": {"cubic_cell_side_angstrom": 10.559, "positions_angstrom": {"O": [[8.702, 8.301, 1.423], [5.271, 6.19, 7.348], [0.551, 7.975, 6.797], [4.58, 10.163, 4.157], [3.154, 3.424, 3.162], [2.887, 3.537, 0.587], [2.003, 3.567, 5.63], [4.049, 7.086, 0.714], [0.492, 1.789, 6.984], [1.943, 5.878, 10.225], [1.925, 1.338, 4.11], [7.321, 2.087, 8.845], [10.156, 0.862, 2.856], [7.509, 7.188, 3.347], [2.606, 9.541, 5.905], [2.108, 8.57, 10.436], [6.238, 1.654, 6.405], [8.246, 3.594, 0.092], [9.259, 2.156, 4.925], [5.056, 5.172, 9.775], [3.739, 1.381, 7.661], [1.537, 9.843, 8.248], [4.932, 3.68, 7.497], [10.541, 10.458, 5.212], [4.867, 4.819, 1.786], [0.264, 4.089, 0.526], [1.68, 3.597, 8.835], [4.943, 8.372, 6.055], [1.332, 9.471, 3.125], [6.469, 10.288, 7.987], [7.294, 9.677, 4.571], [1.732, 7.091, 1.99], [7.186, 4.681, 8.422], [0.568, 7.227, 4.28], [5.053, 2.225, 1.627], [8.664, 0.673, 6.974], [10.202, 9.316, 10.074], [10.339, 5.533, 6.203], [8.353, 0.312, 0.637], [7.445, 1.478, 3.028], [1.523, 0.713, 10.222], [4.252, 2.265, 5.174], [5.183, 8.322, 8.833], [8.874, 7.682, 5.533], [3.194, 7.858, 4.052], [8.959, 5.69, 1.592], [7.648, 8.778, 9.708], [9.244, 3.301, 2.511], [9.524, 3.572, 8.226], [2.997, 7.628, 7.639], [5.714, 10.436, 10.513], [6.601, 6.614, 0.926]], "Sc": [[0.563, 3.945, 7.032], [1.938, 1.526, 8.471], [6.071, 0.776, 4.368], [6.679, 1.345, 0.8]], "Si": [[6.214, 9.452, 9.355], [0.771, 0.256, 3.809], [5.604, 4.925, 8.276], [2.446, 7.149, 0.541], [4.681, 2.277, 6.761], [7.939, 6.924, 1.761], [1.698, 4.265, 10.329], [1.174, 9.754, 9.885], [2.742, 2.69, 4.533], [3.865, 9.01, 4.992], [1.713, 7.906, 3.372], [7.242, 1.042, 7.589], [10.392, 7.022, 5.71], [8.171, 3.532, 8.996], [5.16, 5.922, 0.657], [9.002, 1.918, 3.302], [4.618, 7.649, 7.483], [9.91, 1.138, 6.057], [9.358, 4.177, 1.17], [7.864, 8.244, 4.477], [4.003, 3.426, 1.783], [1.915, 8.729, 7.127], [8.74, 9.392, 0.195]]}}, "run_times": ["a learned potential's quench at 7 K/ps in LAMMPS, 4 melts to a run, 4 runs (399 to 401 atoms): 3,540 to 5,310 s each on 4 vCPUs (AMD EPYC).", "a learned potential's quench of 6 small cells in LAMMPS (79 atoms): 218 s on 4 vCPUs (AMD EPYC).", "r²SCAN relaxation, 6 runs (79 to 81 atoms): 28 to 100 s each on 16 vCPUs (AMD EPYC, Intel Xeon).", "r²SCAN single point, 6 runs (79 to 81 atoms): 6 to 14 s each on 16 vCPUs (AMD EPYC, Intel Xeon).", "HSE06 single point, 6 runs (79 to 81 atoms): 18 to 25 s each on 16 vCPUs (AMD EPYC)."]}